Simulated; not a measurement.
{"series": "Diffusion of C in place of Si, with one Si vacancy, along grain boundaries of TiSi2 (C54)", "what_changes": "the boundary", "about": "These values are gathered from the members' own records, and the series may have further members that aren't given here. A pair of members is compared in the methods that have both. The methods disagree on it if two put it in opposite orders, each by more than any stated margin, and it's otherwise too close to tell if one is within that margin. Signs are counted likewise. A percentage is null where the mean size is within the margin. Agreement between methods doesn't show that they're right.", "quantities": [{"quantity": "migration barrier in the easiest direction, in eV", "methods_and_checks": ["r²SCAN forms and saddles in the DFT code, from a learned potential's search, with the other methods as single points on those structures, scaled to their own lattices. They're at 0 K, with one defect in a small periodic cell. Each migration barrier counts from the lowest state in its own cell, so a boundary that binds the mover can have a higher one than the crystal and still carry more. A migration barrier leaves out the cost of forming the defect. Antisites weren't sought beside a guest, while one of the host's own defects stands for any small group that was found with that atom less or more. Too few measurements could be compared to pass or fail our migration barriers in conducting compounds. The mean error of r²SCAN was 1.56 eV for 3 loosely measured activation energies of guests in films of TiN (205% of their size, with all of ours too high). Such measurements disagree widely, and a film may have open gaps between its grains."], "members": [{"member": "(011) twin boundary", "r²SCAN": 1.02, "PBEsol": 0.97, "RPBE": 0.91}, {"member": "(101) twin boundary", "r²SCAN": 1.2, "PBEsol": 0.97, "RPBE": 1.08}, {"member": "(131) twin boundary", "r²SCAN": 1.42, "PBEsol": 1.42, "RPBE": 1.32}, {"member": "(113) twin boundary", "note": "For C in place of Si, with one Si vacancy, at the boundary: in this narrow cell it can travel through its periodic image, by a closed row of displaced atoms or by leaving a part of itself behind, which is no lone defect's route. Such forms, and the hops whose proposed paths do so, were set aside. ", "r²SCAN": 1.08, "PBEsol": 1.15, "RPBE": 1.03}], "agreement": {"margin": 0.05, "all methods": {"on_each_member's_sign": {"agree": 4, "disagree": 0}, "on_each_pair's_order": {"agree": 4, "disagree": 1, "too_close_to_tell": 1}}, "PBEsol against r²SCAN": {"on_each_member's_sign": {"agree": 4, "disagree": 0}, "on_each_pair's_order": {"agree": 4, "disagree": 1, "too_close_to_tell": 1}, "mean_difference": -0.0525, "mean_absolute_difference_as_percent_of_the_mean_size": 7.4, "mean_absolute_difference_in_changes_between_members_as_percent_of_their_mean_size": 72.0}, "RPBE against r²SCAN": {"on_each_member's_sign": {"agree": 4, "disagree": 0}, "on_each_pair's_order": {"agree": 5, "disagree": 0, "too_close_to_tell": 1}, "mean_difference": -0.095, "mean_absolute_difference_as_percent_of_the_mean_size": 8.1, "mean_absolute_difference_in_changes_between_members_as_percent_of_their_mean_size": 16.7}}}, {"quantity": "segregation energy of the lowest state, in eV (negative where it's bound)", "methods_and_checks": ["r²SCAN forms and saddles in the DFT code, from a learned potential's search, with the other methods as single points on those structures, scaled to their own lattices. They're at 0 K, with one defect in a small periodic cell. Each migration barrier counts from the lowest state in its own cell, so a boundary that binds the mover can have a higher one than the crystal and still carry more. A migration barrier leaves out the cost of forming the defect. Antisites weren't sought beside a guest, while one of the host's own defects stands for any small group that was found with that atom less or more. Too few measurements could be compared to pass or fail our migration barriers in conducting compounds. The mean error of r²SCAN was 1.56 eV for 3 loosely measured activation energies of guests in films of TiN (205% of their size, with all of ours too high). Such measurements disagree widely, and a film may have open gaps between its grains. "], "members": [{"member": "(011) twin boundary", "r²SCAN": 0.04, "PBEsol": -0.17, "RPBE": -0.1}, {"member": "(101) twin boundary", "r²SCAN": -1.71, "PBEsol": -1.58, "RPBE": -1.65}, {"member": "(131) twin boundary", "r²SCAN": -1.66, "PBEsol": -1.49, "RPBE": -1.58}, {"member": "(113) twin boundary", "note": "For C in place of Si, with one Si vacancy, at the boundary: in this narrow cell it can travel through its periodic image, by a closed row of displaced atoms or by leaving a part of itself behind, which is no lone defect's route. Such forms, and the hops whose proposed paths do so, were set aside. "}]}, {"quantity": "migration barrier in the easiest direction less the perfect crystal's, in eV", "methods_and_checks": ["r²SCAN forms and saddles in the DFT code, from a learned potential's search, with the other methods as single points on those structures, scaled to their own lattices. They're at 0 K, with one defect in a small periodic cell. Each migration barrier counts from the lowest state in its own cell, so a boundary that binds the mover can have a higher one than the crystal and still carry more. A migration barrier leaves out the cost of forming the defect. Antisites weren't sought beside a guest, while one of the host's own defects stands for any small group that was found with that atom less or more. Too few measurements could be compared to pass or fail our migration barriers in conducting compounds. The mean error of r²SCAN was 1.56 eV for 3 loosely measured activation energies of guests in films of TiN (205% of their size, with all of ours too high). Such measurements disagree widely, and a film may have open gaps between its grains."], "members": [{"member": "(011) twin boundary", "r²SCAN": -0.31, "PBEsol": -0.25, "RPBE": -0.2}, {"member": "(101) twin boundary", "r²SCAN": -0.14, "PBEsol": -0.26, "RPBE": -0.03}, {"member": "(131) twin boundary", "r²SCAN": 0.08, "PBEsol": 0.19, "RPBE": 0.21}, {"member": "(113) twin boundary", "note": "For C in place of Si, with one Si vacancy, at the boundary: in this narrow cell it can travel through its periodic image, by a closed row of displaced atoms or by leaving a part of itself behind, which is no lone defect's route. Such forms, and the hops whose proposed paths do so, were set aside. ", "r²SCAN": -0.25, "PBEsol": -0.07, "RPBE": -0.09}], "agreement": {"margin": 0.05, "all methods": {"on_each_member's_sign": {"agree": 3, "disagree": 0, "too_close_to_tell": 1}, "on_each_pair's_order": {"agree": 4, "disagree": 1, "too_close_to_tell": 1}}, "PBEsol against r²SCAN": {"on_each_member's_sign": {"agree": 4, "disagree": 0}, "on_each_pair's_order": {"agree": 4, "disagree": 1, "too_close_to_tell": 1}, "mean_difference": 0.0575, "mean_absolute_difference_as_percent_of_the_mean_size": 60.3, "mean_absolute_difference_in_changes_between_members_as_percent_of_their_mean_size": 74.2}, "RPBE against r²SCAN": {"on_each_member's_sign": {"agree": 3, "disagree": 0, "too_close_to_tell": 1}, "on_each_pair's_order": {"agree": 6, "disagree": 0}, "mean_difference": 0.128, "mean_absolute_difference_as_percent_of_the_mean_size": 65.4, "mean_absolute_difference_in_changes_between_members_as_percent_of_their_mean_size": 13.3}}}, {"quantity": "activation energy of that mover's dilute flux in the easiest direction less the perfect crystal's, in eV (with the segregation energy counted)", "methods_and_checks": ["r²SCAN forms and saddles in the DFT code, from a learned potential's search, with the other methods as single points on those structures, scaled to their own lattices. They're at 0 K, with one defect in a small periodic cell. Each migration barrier counts from the lowest state in its own cell, so a boundary that binds the mover can have a higher one than the crystal and still carry more. A migration barrier leaves out the cost of forming the defect. Antisites weren't sought beside a guest, while one of the host's own defects stands for any small group that was found with that atom less or more. Too few measurements could be compared to pass or fail our migration barriers in conducting compounds. The mean error of r²SCAN was 1.56 eV for 3 loosely measured activation energies of guests in films of TiN (205% of their size, with all of ours too high). Such measurements disagree widely, and a film may have open gaps between its grains. "], "members": [{"member": "(011) twin boundary", "r²SCAN": -0.28, "PBEsol": -0.43, "RPBE": -0.3}, {"member": "(101) twin boundary", "r²SCAN": -1.85, "PBEsol": -1.84, "RPBE": -1.68}, {"member": "(131) twin boundary", "r²SCAN": -1.58, "PBEsol": -1.3, "RPBE": -1.37}, {"member": "(113) twin boundary", "note": "For C in place of Si, with one Si vacancy, at the boundary: in this narrow cell it can travel through its periodic image, by a closed row of displaced atoms or by leaving a part of itself behind, which is no lone defect's route. Such forms, and the hops whose proposed paths do so, were set aside. ", "r²SCAN": -2.84, "PBEsol": -2.81, "RPBE": -2.52}], "agreement": {"margin": 0.05, "all methods": {"on_each_member's_sign": {"agree": 4, "disagree": 0}, "on_each_pair's_order": {"agree": 6, "disagree": 0}}, "PBEsol against r²SCAN": {"on_each_member's_sign": {"agree": 4, "disagree": 0}, "on_each_pair's_order": {"agree": 6, "disagree": 0}, "mean_difference": 0.0425, "mean_absolute_difference_as_percent_of_the_mean_size": 7.2, "mean_absolute_difference_in_changes_between_members_as_percent_of_their_mean_size": 16.5}, "RPBE against r²SCAN": {"on_each_member's_sign": {"agree": 4, "disagree": 0}, "on_each_pair's_order": {"agree": 6, "disagree": 0}, "mean_difference": 0.17, "mean_absolute_difference_as_percent_of_the_mean_size": 11.0, "mean_absolute_difference_in_changes_between_members_as_percent_of_their_mean_size": 13.3}}}]}